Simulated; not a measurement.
{"formula": "SrPd2P", "space_group": "Pnma", "property": "Bader charges", "method": {"name": "r²SCAN, with Bader's analysis of the density", "program": "our DFT code", "known_error": "In our tests on over 100 crystals, our DFT code's and VASP's mean charges of an element differed by 0.01 e in the median, and by about 0.3 e at most, in perchlorates, where our DFT code's match a calculation with all the electrons."}, "notes": ["A Bader charge is not an oxidation state: in a salt it's usually smaller, and in an alloy it also counts how the atoms share the space.", "Our own script averages the atoms' charges, and gives any maximum of the density on a bond between two like atoms of a non-metal or metalloid to those atoms.", "Electrons between the atoms, as in an electride, count as an atom's unless the density has a maximum there."], "structure": {"cell": {"a": 7.691, "b": 6.851, "c": 5.693}, "sites": [["Sr", "4c", 0.0224, 0.25, 0.1316], ["Pd", "8d", 0.1688, 0.0505, 0.5902], ["P", "4c", 0.3629, 0.25, 0.858]], "relaxed_in": "r²SCAN", "starting_structure": "a guess, made by putting other elements into a known structure and scaling its cell"}, "values": {"mean_charges_e": {"Sr": 1.37, "Pd": -0.38, "P": -0.6}, "mean_basin_volumes_Å3": {"Sr": 17.0, "Pd": 19.9, "P": 18.3}}, "ground_state": {"method": "r²SCAN", "program": "our DFT code", "energy_above_hull_meV_per_atom": 121, "magnetic_order": "none"}, "run_times": {"this_property": ["Our DFT code, r²SCAN single point with Bader charges (16 atoms, 300 k-points): 24 s on 16 vCPUs (Intel Xeon)."]}}